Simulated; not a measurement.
{"material": "Fm-3m GdSb(100) on Cmc2₁ Sr₂Nb₂O₇(010)", "family": "metals on semiconductors and insulators", "design": {"substrate": "Sr2Nb2O7", "film": "GdSb", "fit": 1}, "method": "One abrupt interface between two stoichiometric slabs in vacuum, at 0 K, with the film strained to the substrate. Indices are on the axes of each space group's standard setting. Each crystal was relaxed beforehand in r²SCAN+rVV10 in VASP. The learned potential PET-MAD ranked its faces and endings, and with D3 chose the arrangement, and but for magnetic metals and some other magnets set the film's thinning and inner displacements and each slab's far face, which DFT holds as they are. r²SCAN+rVV10 in our DFT code (PAW, 480 eV, dipole correction) relaxed up to 6 Å on each side of the interface, and the same atoms of each slab alone, for up to three pairs of endings. The values are those of the pair with the highest work of separation less the cost of its two cuts, which is the potential's less what the bare slabs gain in DFT. Band edges are those of the unstrained bulk crystals in HSE06, plus any spin–orbit shift from r²SCAN in VASP, lined up by the atoms' potentials in each slab's middle, and followed to the interface along any field there.", "check_against_measurements": {"summary": "The barriers were compared with published measurements on 249 pairs, whatever face was measured and with a pair's two barriers related by its measured gap, and were 0.45 eV off for electrons and 0.53 for holes (root mean square), with the largest misses on wide gaps. Their differences between two substrates under one metal beat predicting none, though for electrons only narrowly without the gaps of over 5 eV, but those between two metals on one substrate didn't: they were 0.44 eV off against 0.38, though 70% of those measured at 0.2 eV or more had the right sign. The works were compared with those of 62 pairs, mostly from liquid drops on ceramics or glass and then raised by 28% (the median by which the solid metals' calculated surface energies exceed their liquids' measured surface tensions), and were 0.76 J/m² too high on average, most of all on nitrides, SiC and diamond, and their differences were worse than predicting none (1.04 against 0.54 J/m²). The dipole is unchecked. Where two metals' barriers were calculated to differ by 0.65 eV or more, the measured difference was typically a third of that, so a ranking of metals is the calculation's, and may not hold in real contacts. The 25 electron barriers that were calculated at 0.6 eV or less, with 1.5 eV or more for holes, were 0.5 eV too low on average. About a fifth of the library was added after this comparison: most of its magnets, ordered alloys and semimetals, every crystal of over 24 atoms, and those with Pr, Nd or a noble gas. Eleven electron barriers with those metals, seven of them Cr's, were then 0.77 eV off, or 0.43 without Cr on BN, which was 2.2 eV too low. Three more were stopped unfinished.", "properties": {"electron barrier": {"bar": "missed, with an error in a change of substrate of 0.63 eV, against a bar of 0.40 and 1.31 for predicting no change", "least_change_taken_as_resolved": "0.65 eV"}, "hole barrier": {"bar": "missed, with an error in a change of substrate of 0.80 eV, against a bar of 0.40 and 1.71 for predicting no change", "least_change_taken_as_resolved": "0.8 eV"}}, "failed": {"a barrier's change between two metals on one substrate": "an error of 0.44 eV, against a bar of 0.40 and 0.38 for predicting no change", "work of separation": "an error in a change of 1.04 J/m², against a bar of 0.45 and 0.54 for predicting no change"}}, "known_limit": "Against measurements of liquid metals on crystals with a gap, this method's works of separation did worse than predicting no change. They are those of ideal, clean faces, and can be many times the measured ones, above all on diamond, SiC and nitrides. Where our DFT code holds a lanthanide's 4f shell in the core, it uses pslibrary's PAW files with an added f projector. That projector was set by agreement with VASP, so a repeat in VASP isn't wholly independent. Our DFT code often warns that a k-mesh, which is shifted off Γ, lacks the crystal's symmetry. For 107 bulk crystals with that warning, the HSE06 gaps were within 0.1 eV of VASP's. Its effect on the slabs is untested.", "warnings": ["The 4f electrons of Gd are held in the core, as for a trivalent atom, by pslibrary's PAW files with an added f projector that was set by agreement with VASP.", "Nothing tests how far the two crystals would react in time, or whether this interface could be grown. Other faces, endings or oxygen contents can give very different values."], "caution": "Some of these results are doubtful; see the notes after them.", "substrate": {"formula": "Sr2Nb2O7", "space_group": "Cmc2_1", "lattice_lengths_A": [3.961, 26.652, 5.713], "face": "(010)", "cells_in_the_ending": 1, "outer_planes_before_relaxing": "SrO, O at 0.4 Å, Nb at 1.4 Å, O at 1.7 Å", "on_the_relaxed_bare_face": "each element's outermost atom lies at a depth of 0.0 Å for O, 0.7 Å for Sr and 1.3 Å for Nb", "hse06_gap_eV": 4.05, "r2scan_rvv10_gap_without_spin_orbit_coupling_eV": 3.18, "spin_orbit_coupling_included": true, "bare_ionisation_energy_eV": 7.69, "bare_electron_affinity_eV": 3.64}, "film": {"formula": "GdSb", "space_group": "Fm-3m", "lattice_lengths_A": [6.228, 6.228, 6.228], "face": "(100)", "cells_in_the_ending": 1, "outer_planes_before_relaxing": "GdSb, GdSb at 3.1 Å", "on_the_relaxed_bare_face": "each element's outermost atom lies at a depth of 0.0 Å for Sb and 0.2 Å for Gd", "note": "The lattice lengths are the unstrained crystal's, and the bare levels the strained film's.", "bare_work_function_eV": 4.08}, "fit": "6 cells of GdSb(100) on 5 of Sr₂Nb₂O₇(010), with [01-3] along [201], in 113.1 Å² and 268 atoms; the film is strained by +0.6% and −3.3% in the plane and +0.6% along its normal", "values": {"electron_barrier_eV": 0.19, "hole_barrier_eV": 3.86, "work_of_separation_J_per_m2": 0.55, "shortest_distance_across_A": 2.31, "interface_dipole_eV": 0.25}, "standard_errors": {"electron_barrier_eV": 0.2, "hole_barrier_eV": 0.2, "interface_dipole_eV": 0.2}, "definitions": {"electron_barrier_eV": "The substrate's conduction edge less the Fermi level.", "hole_barrier_eV": "The Fermi level less the substrate's valence edge.", "work_of_separation_J_per_m2": "The energy to part the interface into two relaxed slabs, with the film still strained.", "shortest_distance_across_A": "The shortest distance between an atom of the substrate and one of the film.", "interface_dipole_eV": "How far joining raises the film's levels against the substrate's, from where a common vacuum level puts them.", "standard_errors": "Rough allowances for tied endings, a field in a slab, charge in r²SCAN's bands or a semimetal's gap on the k-mesh. They aren't statistical, and leave out the method's own error."}, "search": ["the learned potential PET-MAD, with D3's dispersion, relaxed 32 placings, and has a work of separation of 0.64 J/m² for this one", "Sr₂Nb₂O₇ ends, before relaxing and in one cell of its face, in SrO, O at 0.4 Å, Nb at 1.4 Å, O at 1.7 Å", "GdSb ends, before relaxing and in one cell of its face, in GdSb, GdSb at 3.1 Å", "the potential has no spin, and was given Y in place of Gd"], "other_endings": [], "bonding": "shortest distance across 2.31 Å (Gd–O, the film's atom first); contacts within 1.17 times their covalent radii and 0.7 Å of both atoms' shortest: Gd–O 4.4 per nm² at 2.31–2.57 Å, Sb–Sr 3.5 per nm² at 3.48–3.69 Å, Gd–Sr 1.8 per nm² at 3.97–4.14 Å", "structure": {"cell_A": [[-7.922, 5.713, 0.0], [-3.961, -11.426, 0.0], [0.0, 0.0, 50.4]], "symbols": "O Sr O Nb O O O Nb Sr O O O O Sr Nb O O O Nb O Sr O O Sr O Nb O O O Nb Sr O O O O Sr Nb O O O Nb O Sr O O Sr O Nb O O O Nb Sr O O O O Sr Nb O O O Nb O Sr O O Sr O Nb O O O Nb Sr O O O O Sr Nb O O O Nb O Sr O O Sr O Nb O O O Nb Sr O O O O Sr Nb O O O Nb O Sr O O Sr O Nb O O O Nb Sr O O O O Sr Nb O O O Nb O Sr O O Sr O Nb O O O Nb Sr O O O O Sr Nb O O O Nb O Sr O O Sr O Nb O O O Nb Sr O O O O Sr Nb O O O Nb O Sr O O Sr O Nb O O O Nb Sr O O O O Sr Nb O O O Nb O Sr O O Sr O Nb O O O Nb Sr O O O O Sr Nb O O O Nb O Sr O Gd Sb Gd Sb Gd Sb Gd Sb Gd Sb Gd Sb Gd Sb Gd Sb Gd Sb Gd Sb Gd Sb Gd Sb Gd Sb Gd Sb Gd Sb Gd Sb Gd Sb Gd Sb Gd Sb Gd Sb Gd Sb Gd Sb Gd Sb Gd Sb", "substrate_atoms": 220, "positions_from_the_learned_potential_A": [[-7.92, -4.67, 6.88], [-5.94, -3.31, 7.57], [-7.92, -1.82, 7.26], [-7.92, -0.26, 8.16], [-5.94, -5.76, 8.54], [-7.92, -3.96, 9.56], [-7.92, -1.11, 10.11], [-7.91, -2.84, 11.02], [-5.94, -5.69, 11.17], [-5.94, -2.72, 11.25], [-7.92, -4.29, 12.36], [-7.92, -1.43, 12.78], [-5.94, -5.57, 13.87], [-5.94, -2.84, 13.95], [-7.92, -5.71, 14.12], [-7.92, -3.97, 15.04], [-7.92, -1.16, 15.54], [-5.94, -2.83, 16.6], [-7.92, -3.02, 16.9], [-7.92, -4.53, 17.91], [-5.94, -0.36, 18.07], [-3.96, -1.81, 18.31], [-5.94, -4.67, 20.15], [-7.92, -3.22, 20.4], [-5.94, -1.68, 20.55], [-5.94, -0.17, 21.57], [-7.92, -5.69, 21.87], [-5.94, -4.01, 22.92], [-5.94, -1.12, 23.42], [-5.94, -2.85, 24.34], [-3.96, -5.7, 24.52], [-7.92, -2.71, 24.59], [-5.94, -4.29, 25.69], [-5.94, -1.43, 26.1], [-3.95, -5.57, 27.16], [-7.89, -2.78, 27.27], [-5.89, -5.63, 27.37], [-5.92, -3.96, 28.42], [-5.99, -1.06, 28.88], [-3.9, -2.5, 29.95], [-5.85, -2.78, 30.3], [-5.75, -4.38, 31.12], [-8.0, -0.15, 30.73], [-5.94, -1.51, 31.68], [-7.92, 1.04, 6.88], [-5.94, 2.41, 7.57], [-7.92, 3.89, 7.26], [-7.92, 5.46, 8.16], [-5.94, -0.05, 8.54], [-7.92, 1.75, 9.56], [-7.92, 4.61, 10.11], [-7.91, 2.88, 11.02], [-5.94, 0.02, 11.17], [-5.94, 2.99, 11.25], [-7.92, 1.42, 12.36], [-7.92, 4.28, 12.78], [-5.94, 0.14, 13.87], [-5.94, 2.87, 13.95], [-7.92, 0.01, 14.12], [-7.92, 1.74, 15.04], [-7.92, 4.56, 15.54], [-5.94, 2.88, 16.6], [-7.92, 2.69, 16.9], [-7.92, 1.18, 17.91], [-9.9, -6.07, 18.07], [-7.92, -7.53, 18.31], [-5.94, 1.04, 20.15], [-7.92, 2.5, 20.4], [-5.94, 4.04, 20.55], [-9.9, -5.88, 21.57], [-7.92, 0.03, 21.87], [-5.94, 1.7, 22.92], [-9.9, -6.83, 23.42], [-5.94, 2.86, 24.34], [-3.96, 0.02, 24.52], [-7.92, 3.0, 24.59], [-5.94, 1.42, 25.69], [-5.94, 4.28, 26.1], [-3.94, 0.09, 27.24], [-7.93, 2.88, 27.24], [-5.93, 0.07, 27.39], [-5.88, 1.81, 28.28], [-10.07, -6.78, 28.88], [-7.99, -8.41, 29.88], [-5.98, 2.69, 30.19], [-5.84, 1.13, 31.08], [-11.84, -5.7, 30.52], [-6.54, 3.85, 31.53], [-3.96, -4.67, 6.88], [-1.98, -3.31, 7.57], [-3.96, -1.82, 7.26], [-3.96, -0.26, 8.16], [-9.9, -0.05, 8.54], [-3.96, -3.96, 9.56], [-3.96, -1.11, 10.11], [-3.95, -2.84, 11.02], [-1.98, -5.69, 11.17], [-1.98, -2.72, 11.25], [-3.96, -4.29, 12.36], [-3.96, -1.43, 12.78], [-1.98, -5.57, 13.87], [-1.98, -2.84, 13.95], [-3.96, -5.71, 14.12], [-3.96, -3.97, 15.04], [-3.96, -1.16, 15.54], [-1.98, -2.83, 16.6], [-3.96, -3.02, 16.9], [-3.96, -4.53, 17.91], [-1.98, -0.36, 18.07], [-7.92, 3.9, 18.31], [-1.98, -4.67, 20.15], [-3.96, -3.22, 20.4], [-1.98, -1.68, 20.55], [-1.98, -0.17, 21.57], [-3.96, -5.69, 21.87], [-1.98, -4.01, 22.92], [-1.98, -1.12, 23.42], [-1.98, -2.85, 24.34], [-7.92, 0.02, 24.52], [-3.96, -2.71, 24.59], [-1.98, -4.29, 25.69], [-1.98, -1.43, 26.1], [-7.93, 0.16, 27.25], [-3.99, -2.77, 27.25], [-1.99, -5.65, 27.39], [-2.1, -3.91, 28.31], [-1.79, -1.1, 28.88], [-7.94, 2.35, 29.75], [-1.92, -2.99, 30.18], [-2.23, -4.5, 31.11], [-3.81, -0.23, 30.95], [-1.36, -1.79, 31.51], [-3.96, 1.04, 6.88], [-5.94, -9.02, 7.57], [-7.92, -7.53, 7.26], [-7.92, -5.97, 8.16], [-1.98, -0.05, 8.54], [-3.96, 1.75, 9.56], [-7.92, -6.82, 10.11], [-7.91, -8.55, 11.02], [-1.98, 0.02, 11.17], [-5.94, -8.43, 11.25], [-3.96, 1.42, 12.36], [-7.92, -7.15, 12.78], [-1.98, 0.14, 13.87], [-5.94, -8.55, 13.95], [-3.96, 0.01, 14.12], [-3.96, 1.74, 15.04], [-7.92, -6.87, 15.54], [-5.94, -8.54, 16.6], [-3.96, 2.69, 16.9], [-3.96, 1.18, 17.91], [-5.94, -6.07, 18.07], [-3.96, -7.53, 18.31], [-1.98, 1.04, 20.15], [-3.96, 2.5, 20.4], [-5.94, -7.39, 20.55], [-5.94, -5.88, 21.57], [-3.96, 0.03, 21.87], [-5.94, -9.73, 22.92], [-5.94, -6.83, 23.42], [-5.94, -8.56, 24.34], [-3.96, -11.41, 24.52], [-7.92, -8.43, 24.59], [-1.98, 1.42, 25.69], [-5.94, -7.15, 26.1], [-3.97, -11.19, 27.18], [-7.88, -8.52, 27.24], [-1.97, 0.04, 27.39], [-5.98, -9.71, 28.49], [-5.81, -6.86, 28.83], [-3.97, -8.62, 30.08], [-6.0, -8.61, 30.28], [-2.01, 1.38, 31.51], [-7.73, -5.73, 30.22], [-6.2, -7.21, 31.41], [-3.96, -10.38, 6.88], [-9.9, -3.31, 7.57], [-3.96, -7.53, 7.26], [-3.96, -5.97, 8.16], [-9.9, -5.76, 8.54], [-3.96, -9.68, 9.56], [-3.96, -6.82, 10.11], [-3.95, -8.55, 11.02], [-9.9, -5.69, 11.17], [-9.9, -2.72, 11.25], [-3.96, -10.0, 12.36], [-3.96, -7.15, 12.78], [-9.9, -5.57, 13.87], [-9.9, -2.84, 13.95], [-3.96, -11.42, 14.12], [-3.96, -9.69, 15.04], [-3.96, -6.87, 15.54], [-9.9, -2.83, 16.6], [-3.96, -8.74, 16.9], [-3.96, -10.25, 17.91], [-9.9, -0.36, 18.07], [-7.92, -1.81, 18.31], [-9.9, -4.67, 20.15], [-3.96, -8.93, 20.4], [-9.9, -1.68, 20.55], [-9.9, -0.17, 21.57], [-3.96, -11.4, 21.87], [-9.9, -4.01, 22.92], [-9.9, -1.12, 23.42], [-9.9, -2.85, 24.34], [-7.92, -5.7, 24.52], [-3.96, -8.43, 24.59], [-9.9, -4.29, 25.69], [-9.9, -1.43, 26.1], [-7.92, -5.61, 27.38], [-3.99, -8.49, 27.3], [-9.92, -5.65, 27.36], [-9.91, -3.9, 28.36], [-9.94, -1.06, 28.93], [-7.87, -2.75, 29.93], [-9.83, -2.97, 30.21], [-9.7, -4.57, 31.02], [-3.99, -6.12, 30.87], [-9.87, -1.8, 31.7], [-8.86, 0.51, 43.25], [-5.88, -0.44, 43.52], [-5.88, -0.44, 40.34], [-8.85, 0.51, 40.26], [-8.79, 0.52, 37.14], [-5.87, -0.48, 37.22], [-5.94, -0.62, 33.98], [-8.78, 0.61, 34.07], [-10.84, -5.2, 43.25], [-7.86, -6.15, 43.52], [-7.86, -6.16, 40.34], [-10.83, -5.2, 40.26], [-10.89, -5.2, 37.15], [-7.88, -6.18, 37.32], [-7.89, -6.27, 34.34], [-10.87, -5.16, 34.08], [-4.9, -7.11, 43.25], [-9.84, -2.35, 43.52], [-9.84, -2.35, 40.34], [-4.89, -7.11, 40.26], [-4.85, -7.11, 37.2], [-9.84, -2.33, 37.22], [-9.81, -2.26, 33.9], [-4.82, -7.02, 34.17], [-6.88, -3.3, 43.25], [-3.9, -4.25, 43.52], [-3.9, -4.25, 40.34], [-6.87, -3.3, 40.26], [-6.91, -3.3, 37.18], [-3.88, -4.23, 37.31], [-3.89, -4.19, 34.35], [-6.94, -3.46, 34.14], [-2.91, -1.39, 43.25], [-7.86, 3.37, 43.52], [-7.86, 3.37, 40.34], [-2.91, -1.39, 40.26], [-2.87, -1.36, 37.17], [-7.86, 3.38, 37.2], [-7.85, 3.48, 33.35], [-2.98, -1.34, 34.13], [-4.9, 2.42, 43.25], [-5.88, -9.96, 43.52], [-5.88, -9.96, 40.34], [-4.89, 2.42, 40.26], [-4.93, 2.38, 37.15], [-5.9, -9.93, 37.21], [-5.88, -9.89, 33.9], [-4.87, 2.33, 34.09]], "relaxed_positions_A": [[-7.92, -4.67, 6.88], [-5.94, -3.31, 7.57], [-7.92, -1.82, 7.26], [-7.92, -0.26, 8.16], [-5.94, -5.76, 8.54], [-7.92, -3.96, 9.56], [-7.92, -1.11, 10.11], [-7.91, -2.84, 11.02], [-5.94, -5.69, 11.17], [-5.94, -2.72, 11.25], [-7.92, -4.29, 12.36], [-7.92, -1.43, 12.78], [-5.94, -5.57, 13.87], [-5.94, -2.84, 13.95], [-7.92, -5.71, 14.12], [-7.92, -3.97, 15.04], [-7.92, -1.16, 15.54], [-5.94, -2.83, 16.6], [-7.92, -3.02, 16.9], [-7.92, -4.53, 17.91], [-5.94, -0.36, 18.07], [-3.96, -1.81, 18.31], [-5.94, -4.67, 20.15], [-7.92, -3.22, 20.4], [-5.94, -1.68, 20.55], [-5.94, -0.17, 21.57], [-7.92, -5.69, 21.87], [-5.94, -4.01, 22.92], [-5.94, -1.12, 23.42], [-5.94, -2.85, 24.34], [-3.96, -5.7, 24.52], [-7.92, -2.71, 24.59], [-5.94, -4.29, 25.69], [-5.94, -1.43, 26.1], [-3.95, -5.61, 27.18], [-7.9, -2.76, 27.28], [-5.9, -5.62, 27.38], [-5.91, -3.96, 28.4], [-5.99, -1.07, 28.88], [-3.91, -2.51, 29.94], [-5.86, -2.79, 30.31], [-5.76, -4.39, 31.12], [-8.0, -0.15, 30.77], [-5.94, -1.53, 31.67], [-7.92, 1.04, 6.88], [-5.94, 2.41, 7.57], [-7.92, 3.89, 7.26], [-7.92, 5.46, 8.16], [-5.94, -0.05, 8.54], [-7.92, 1.75, 9.56], [-7.92, 4.61, 10.11], [-7.91, 2.88, 11.02], [-5.94, 0.02, 11.17], [-5.94, 2.99, 11.25], [-7.92, 1.42, 12.36], [-7.92, 4.28, 12.78], [-5.94, 0.14, 13.87], [-5.94, 2.87, 13.95], [-7.92, 0.01, 14.12], [-7.92, 1.74, 15.04], [-7.92, 4.56, 15.54], [-5.94, 2.88, 16.6], [-7.92, 2.69, 16.9], [-7.92, 1.18, 17.91], [-9.9, -6.07, 18.07], [-7.92, -7.53, 18.31], [-5.94, 1.04, 20.15], [-7.92, 2.5, 20.4], [-5.94, 4.04, 20.55], [-9.9, -5.88, 21.57], [-7.92, 0.03, 21.87], [-5.94, 1.7, 22.92], [-9.9, -6.83, 23.42], [-5.94, 2.86, 24.34], [-3.96, 0.02, 24.52], [-7.92, 3.0, 24.59], [-5.94, 1.42, 25.69], [-5.94, 4.28, 26.1], [-3.94, 0.07, 27.24], [-7.93, 2.9, 27.25], [-5.94, 0.08, 27.4], [-5.87, 1.79, 28.28], [-10.07, -6.79, 28.88], [-7.98, -8.44, 29.89], [-6.0, 2.7, 30.21], [-5.87, 1.13, 31.08], [-11.85, -5.72, 30.58], [-6.54, 3.84, 31.56], [-3.96, -4.67, 6.88], [-1.98, -3.31, 7.57], [-3.96, -1.82, 7.26], [-3.96, -0.26, 8.16], [-9.9, -0.05, 8.54], [-3.96, -3.96, 9.56], [-3.96, -1.11, 10.11], [-3.95, -2.84, 11.02], [-1.98, -5.69, 11.17], [-1.98, -2.72, 11.25], [-3.96, -4.29, 12.36], [-3.96, -1.43, 12.78], [-1.98, -5.57, 13.87], [-1.98, -2.84, 13.95], [-3.96, -5.71, 14.12], [-3.96, -3.97, 15.04], [-3.96, -1.16, 15.54], [-1.98, -2.83, 16.6], [-3.96, -3.02, 16.9], [-3.96, -4.53, 17.91], [-1.98, -0.36, 18.07], [-7.92, 3.9, 18.31], [-1.98, -4.67, 20.15], [-3.96, -3.22, 20.4], [-1.98, -1.68, 20.55], [-1.98, -0.17, 21.57], [-3.96, -5.69, 21.87], [-1.98, -4.01, 22.92], [-1.98, -1.12, 23.42], [-1.98, -2.85, 24.34], [-7.92, 0.02, 24.52], [-3.96, -2.71, 24.59], [-1.98, -4.29, 25.69], [-1.98, -1.43, 26.1], [-7.93, 0.15, 27.25], [-3.99, -2.75, 27.26], [-1.99, -5.64, 27.4], [-2.09, -3.92, 28.3], [-1.8, -1.09, 28.89], [-7.94, 2.4, 29.73], [-1.92, -2.98, 30.19], [-2.2, -4.51, 31.08], [-3.84, -0.21, 30.96], [-1.38, -1.82, 31.54], [-3.96, 1.04, 6.88], [-5.94, -9.02, 7.57], [-7.92, -7.53, 7.26], [-7.92, -5.97, 8.16], [-1.98, -0.05, 8.54], [-3.96, 1.75, 9.56], [-7.92, -6.82, 10.11], [-7.91, -8.55, 11.02], [-1.98, 0.02, 11.17], [-5.94, -8.43, 11.25], [-3.96, 1.42, 12.36], [-7.92, -7.15, 12.78], [-1.98, 0.14, 13.87], [-5.94, -8.55, 13.95], [-3.96, 0.01, 14.12], [-3.96, 1.74, 15.04], [-7.92, -6.87, 15.54], [-5.94, -8.54, 16.6], [-3.96, 2.69, 16.9], [-3.96, 1.18, 17.91], [-5.94, -6.07, 18.07], [-3.96, -7.53, 18.31], [-1.98, 1.04, 20.15], [-3.96, 2.5, 20.4], [-5.94, -7.39, 20.55], [-5.94, -5.88, 21.57], [-3.96, 0.03, 21.87], [-5.94, -9.73, 22.92], [-5.94, -6.83, 23.42], [-5.94, -8.56, 24.34], [-3.96, -11.41, 24.52], [-7.92, -8.43, 24.59], [-1.98, 1.42, 25.69], [-5.94, -7.15, 26.1], [-3.97, -11.22, 27.18], [-7.89, -8.5, 27.26], [-1.97, 0.05, 27.4], [-5.98, -9.71, 28.47], [-5.83, -6.87, 28.83], [-3.97, -8.61, 30.04], [-6.01, -8.61, 30.29], [-2.0, 1.37, 31.51], [-7.75, -5.76, 30.27], [-6.17, -7.22, 31.42], [-3.96, -10.38, 6.88], [-9.9, -3.31, 7.57], [-3.96, -7.53, 7.26], [-3.96, -5.97, 8.16], [-9.9, -5.76, 8.54], [-3.96, -9.68, 9.56], [-3.96, -6.82, 10.11], [-3.95, -8.55, 11.02], [-9.9, -5.69, 11.17], [-9.9, -2.72, 11.25], [-3.96, -10.0, 12.36], [-3.96, -7.15, 12.78], [-9.9, -5.57, 13.87], [-9.9, -2.84, 13.95], [-3.96, -11.42, 14.12], [-3.96, -9.69, 15.04], [-3.96, -6.87, 15.54], [-9.9, -2.83, 16.6], [-3.96, -8.74, 16.9], [-3.96, -10.25, 17.91], [-9.9, -0.36, 18.07], [-7.92, -1.81, 18.31], [-9.9, -4.67, 20.15], [-3.96, -8.93, 20.4], [-9.9, -1.68, 20.55], [-9.9, -0.17, 21.57], [-3.96, -11.4, 21.87], [-9.9, -4.01, 22.92], [-9.9, -1.12, 23.42], [-9.9, -2.85, 24.34], [-7.92, -5.7, 24.52], [-3.96, -8.43, 24.59], [-9.9, -4.29, 25.69], [-9.9, -1.43, 26.1], [-7.93, -5.63, 27.39], [-3.99, -8.47, 27.32], [-9.92, -5.64, 27.37], [-9.91, -3.91, 28.34], [-9.93, -1.08, 28.93], [-7.87, -2.77, 29.91], [-9.84, -2.96, 30.22], [-9.73, -4.57, 30.99], [-3.99, -6.1, 30.91], [-9.87, -1.82, 31.72], [-8.86, 0.52, 43.34], [-5.89, -0.44, 43.61], [-5.89, -0.44, 40.43], [-8.86, 0.52, 40.35], [-8.82, 0.53, 37.22], [-5.89, -0.46, 37.26], [-5.93, -0.56, 34.06], [-8.8, 0.61, 34.09], [-10.84, -5.2, 43.34], [-7.87, -6.15, 43.61], [-7.87, -6.15, 40.43], [-10.84, -5.2, 40.35], [-10.88, -5.2, 37.21], [-7.88, -6.17, 37.36], [-7.88, -6.23, 34.39], [-10.84, -5.14, 34.09], [-4.9, -7.1, 43.34], [-9.85, -2.34, 43.61], [-9.85, -2.34, 40.43], [-4.9, -7.1, 40.35], [-4.86, -7.11, 37.27], [-9.84, -2.33, 37.28], [-9.82, -2.26, 33.98], [-4.83, -7.03, 34.19], [-6.88, -3.29, 43.34], [-3.91, -4.24, 43.61], [-3.91, -4.24, 40.43], [-6.88, -3.29, 40.35], [-6.91, -3.29, 37.27], [-3.89, -4.23, 37.36], [-3.91, -4.19, 34.39], [-6.92, -3.41, 34.19], [-2.92, -1.39, 43.34], [-7.87, 3.37, 43.61], [-7.87, 3.37, 40.43], [-2.92, -1.39, 40.35], [-2.89, -1.36, 37.24], [-7.87, 3.38, 37.22], [-7.85, 3.48, 33.48], [-2.97, -1.35, 34.14], [-4.9, 2.42, 43.34], [-5.89, -9.96, 43.61], [-5.89, -9.96, 40.43], [-4.9, 2.42, 40.35], [-4.93, 2.4, 37.23], [-5.89, -9.94, 37.24], [-5.89, -9.91, 33.97], [-4.89, 2.36, 34.12]], "largest_force_eV_per_A": 0.049}, "notes_on_the_results": {"warnings": ["The Fermi level has reached r²SCAN's own conduction band, whose carriers hold it back, so the barriers are less sure. The edges are read just behind the relaxed atoms.", "GdSb has few states at its Fermi level, which its faces, strain or doping can therefore move, and it's calculated without spin–orbit coupling."]}, "run_times": ["structure search with the learned potential PET-MAD and D3 (268 atoms): 515 s on 16 vCPUs (Intel Xeon).", "r²SCAN+rVV10 potentials and edges of a bulk crystal in our DFT code (22 atoms): 8 s on 16 vCPUs (AMD EPYC).", "HSE06 band edges of a bulk crystal in our DFT code (22 atoms): 18 s on 60 vCPUs (AMD EPYC).", "r²SCAN+rVV10 relaxation of a slab in our DFT code, 2 runs (48 to 268 atoms): 205 to 11,261 s each on 16 vCPUs (Intel Xeon).", "r²SCAN+rVV10 single point of a slab in our DFT code (268 atoms): 7,512 s on 60 vCPUs (Intel Xeon).", "r²SCAN+rVV10 relaxation of a slab in our DFT code (220 atoms): 196 s on 16 vCPUs (Intel Xeon).", "r²SCAN+rVV10 single point of a slab in our DFT code (220 atoms): 136 s on 60 vCPUs (Intel Xeon).", "r²SCAN+rVV10 single point of a slab in our DFT code (48 atoms): 219 s on 16 vCPUs (Intel Xeon)."]}